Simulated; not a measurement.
{"material": "R-3 CaSnF₆(01-12) on F-43m GaP(110)", "family": "junctions of semiconductors and insulators", "design": {"substrate": "GaP", "film": "CaSnF6", "fit": 1}, "method": "One abrupt interface between two stoichiometric slabs in vacuum, at 0 K, with the film strained to the substrate. Indices are on the axes of each space group's standard setting. Each crystal was relaxed beforehand in r²SCAN+rVV10 in VASP. The learned potential PET-MAD ranked its faces and endings, and with D3 chose the arrangement, and but for magnetic metals and some other magnets set the film's thinning and inner displacements and each slab's far face, which DFT holds as they are. r²SCAN+rVV10 in our DFT code (PAW, 480 eV, dipole correction) relaxed up to 6 Å on each side of the interface, and the same atoms of each slab alone, for up to three pairs of endings. The values are those of the pair with the highest work of separation less the cost of its two cuts, which is the potential's less what the bare slabs gain in DFT. Band edges are those of the unstrained bulk crystals in HSE06, plus any spin–orbit shift from r²SCAN in VASP, lined up by the atoms' potentials in each slab's middle, and followed to the interface along any field there.", "check_against_measurements": {"summary": "The valence offsets were compared with published measurements on 103 pairs, whatever face was measured, and the conduction offsets on 40, many of them derived from measured gaps. They were 0.91 and 0.93 eV off (root mean square). Half of the valence offsets were within 0.38 eV, but 19 missed by over 1 eV, and the worst by 3.9 eV. Sorted afterwards, those with a face that is said to be made neutral by a partly filled plane, or with a warning of a field, did no better than predicting no change, and those with a gap of over 6 eV were about 1.2 eV off. The work and the dipole are unchecked. About a fifth of the library was added after this comparison: most of its magnets, ordered alloys and semimetals, every crystal of over 24 atoms, and those with Pr, Nd or a noble gas.", "properties": {"valence offset": {"bar": "missed, with a mean error in a change of 0.92 eV, against a bar of 0.35 and 1.76 for predicting no change", "least_change_taken_as_resolved": "0.95 eV"}, "conduction offset": {"bar": "missed, with a mean error in a change of 0.70 eV, against a bar of 0.35 and 1.42 for predicting no change", "least_change_taken_as_resolved": "0.95 eV"}}}, "known_limit": "Our DFT code often warns that a k-mesh, which is shifted off Γ, lacks the crystal's symmetry. For 107 bulk crystals with that warning, the HSE06 gaps were within 0.1 eV of VASP's. Its effect on the slabs is untested.", "warnings": ["Nothing tests how far the two crystals would react in time, or whether this interface could be grown. Other faces, endings or oxygen contents can give very different values."], "caution": "Some of these results are doubtful; see the notes after them.", "substrate": {"formula": "GaP", "space_group": "F-43m", "lattice_lengths_A": [5.434, 5.434, 5.434], "face": "(110)", "cells_in_the_ending": 1, "outer_planes_before_relaxing": "GaP, GaP at 1.9 Å", "on_the_relaxed_bare_face": "each element's outermost atom lies at a depth of 0.0 Å for P and 0.6 Å for Ga", "hse06_gap_eV": 2.21, "r2scan_rvv10_gap_without_spin_orbit_coupling_eV": 1.79, "spin_orbit_coupling_included": true, "bare_ionisation_energy_eV": 5.75, "bare_electron_affinity_eV": 3.54}, "film": {"formula": "CaSnF6", "space_group": "R-3", "lattice_lengths_A": [5.176, 5.176, 15.222], "face": "(01-12)", "cells_in_the_ending": 1, "outer_planes_before_relaxing": "F, F₂ at 1.2 Å, CaSn at 1.8 Å, F₂ at 2.4 Å (the cut goes through a plane of F₂, and leaves it partly filled, with F)", "on_the_relaxed_bare_face": "each element's outermost atom lies at a depth of 0.0 Å for F, 1.7 Å for Sn and 1.8 Å for Ca", "note": "The lattice lengths are the unstrained crystal's, and the bare levels the strained film's.", "hse06_gap_eV": 7.97, "r2scan_rvv10_gap_without_spin_orbit_coupling_eV": 6.47, "spin_orbit_coupling_included": true, "bare_ionisation_energy_eV": 11.67, "bare_electron_affinity_eV": 3.7}, "fit": "2 cells of CaSnF₆(01-12) on 3 of GaP(110), with [2-1-10] along [001], in 62.6 Å² and 140 atoms; the film is strained by +5.0% and −2.1% in the plane and +0.6% along its normal", "values": {"valence_offset_eV": -5.82, "conduction_offset_eV": -0.06, "work_of_separation_J_per_m2": 0.53, "shortest_distance_across_A": 2.07, "interface_dipole_eV": 0.1, "alignment": "between types I and II, as the two conduction edges are nearly level"}, "standard_errors": {}, "definitions": {"valence_offset_eV": "The film's valence edge less the substrate's.", "conduction_offset_eV": "The film's conduction edge less the substrate's.", "work_of_separation_J_per_m2": "The energy to part the interface into two relaxed slabs, with the film still strained.", "shortest_distance_across_A": "The shortest distance between an atom of the substrate and one of the film.", "interface_dipole_eV": "How far joining raises the film's levels against the substrate's, from where a common vacuum level puts them."}, "search": ["the learned potential PET-MAD, with D3's dispersion, relaxed 32 placings, and has a work of separation of 0.60 J/m² for this one", "GaP ends, before relaxing and in one cell of its face, in GaP, GaP at 1.9 Å", "CaSnF₆ ends, before relaxing and in one cell of its face, in F, F₂ at 1.2 Å, CaSn at 1.8 Å, F₂ at 2.4 Å (the cut goes through a plane of F₂, and leaves it partly filled, with F)"], "other_endings": [], "bonding": "shortest distance across 2.07 Å (F–Ga, the film's atom first); contacts within 1.17 times their covalent radii and 0.7 Å of both atoms' shortest: F–Ga 1.6 per nm² at 2.07 Å, Ca–P 3.2 per nm² at 3.05–3.29 Å", "structure": {"cell_A": [[0.0, 5.434, 0.0], [-11.528, 0.0, 0.0], [0.0, 0.0, 51.2]], "symbols": "Ga P Ga P Ga P Ga P Ga P Ga P Ga P Ga P Ga P Ga P Ga P Ga P Ga P Ga P Ga P Ga P Ga P Ga P Ga P Ga P Ga P Ga P Ga P Ga P Ga P Ga P Ga P Ga P Ga P Ga P F F F Ca Sn F F F F F F Ca Sn F F F F F F Ca Sn F F F F F F Ca Sn F F F F F F Ca Sn F F F F F F Ca Sn F F F F F F Ca Sn F F F F F F Ca Sn F F F F F F Ca Sn F F F F F F Ca Sn F F F", "substrate_atoms": 60, "positions_from_the_learned_potential_A": [[-5.77, 2.34, 7.13], [-7.69, 1.2, 6.53], [-7.69, 0.0, 8.58], [-5.77, 4.08, 8.66], [-5.76, 2.7, 10.59], [-7.69, 1.34, 10.55], [-7.69, 0.0, 12.49], [-5.76, 4.08, 12.49], [-5.76, 2.72, 14.41], [-7.69, 1.36, 14.41], [-7.69, 0.0, 16.33], [-5.76, 4.08, 16.33], [-5.76, 2.72, 18.25], [-7.69, 1.36, 18.25], [-7.68, 5.4, 20.13], [-5.75, 4.06, 20.17], [-5.75, 2.7, 22.12], [-7.69, 1.37, 22.01], [-7.69, 5.07, 23.52], [-5.82, 3.9, 24.13], [-1.93, 2.34, 7.13], [-3.85, 1.2, 6.53], [-3.84, 0.0, 8.58], [-1.92, 4.08, 8.66], [-1.92, 2.7, 10.59], [-3.84, 1.34, 10.55], [-3.84, 0.0, 12.49], [-1.92, 4.08, 12.49], [-1.92, 2.72, 14.41], [-3.84, 1.36, 14.41], [-3.84, 0.0, 16.33], [-1.92, 4.08, 16.33], [-1.92, 2.72, 18.25], [-3.84, 1.36, 18.25], [-3.82, 5.43, 20.18], [-1.92, 4.03, 20.22], [-1.91, 2.73, 22.25], [-3.83, 1.35, 22.1], [-3.89, 5.2, 23.83], [-1.89, 4.02, 24.25], [-9.61, 2.34, 7.13], [-0.01, 1.2, 6.53], [-0.0, 0.0, 8.58], [-9.61, 4.08, 8.66], [-9.61, 2.7, 10.59], [-0.0, 1.34, 10.55], [0.0, 0.0, 12.49], [-9.61, 4.08, 12.49], [-9.61, 2.72, 14.41], [0.0, 1.36, 14.41], [0.0, 0.0, 16.33], [-9.61, 4.08, 16.33], [-9.61, 2.72, 18.25], [0.0, 1.36, 18.25], [-0.02, 5.42, 20.18], [-9.62, 4.07, 20.16], [-9.63, 2.71, 22.1], [-0.01, 1.35, 22.09], [-11.43, 5.22, 23.83], [-9.55, 3.89, 24.11], [-7.54, 5.42, 44.67], [-3.68, 1.82, 43.49], [-6.74, 2.47, 43.47], [-4.93, 3.57, 42.86], [-2.01, 0.85, 42.97], [-3.11, 4.73, 42.38], [-6.1, 5.41, 42.35], [-2.26, 1.58, 41.14], [-5.18, 2.83, 40.8], [-7.13, 4.48, 39.58], [-4.44, 5.2, 39.56], [-2.58, 0.89, 39.01], [-5.46, 3.61, 39.01], [-6.46, 2.0, 38.45], [-3.79, 2.72, 38.42], [-5.77, 4.38, 37.21], [-2.92, 0.12, 36.92], [-4.9, 1.77, 35.7], [-2.23, 2.5, 35.68], [-6.11, 3.61, 35.12], [-3.23, 0.89, 35.12], [-4.23, 4.71, 34.57], [-7.32, 0.01, 34.54], [-3.54, 1.66, 33.32], [-6.45, 2.84, 33.03], [-2.67, 4.49, 31.82], [-5.76, 5.22, 31.79], [-3.89, 0.89, 31.24], [-6.77, 3.61, 31.24], [-2.03, 2.03, 30.62], [-5.1, 2.74, 30.61], [-7.06, 4.26, 29.36], [-4.38, 0.31, 29.16], [-6.15, 1.74, 27.35], [-3.53, 2.57, 27.67], [-7.32, 3.66, 27.22], [-4.39, 0.86, 27.3], [-5.33, 4.6, 26.96], [-2.61, 0.05, 27.1], [-4.22, 1.12, 25.32], [-1.78, 5.42, 44.67], [-9.44, 1.82, 43.49], [-0.97, 2.47, 43.47], [-10.69, 3.57, 42.86], [-7.78, 0.85, 42.97], [-8.87, 4.73, 42.38], [-0.34, 5.41, 42.35], [-8.02, 1.58, 41.14], [-10.95, 2.83, 40.8], [-1.37, 4.48, 39.58], [-10.2, 5.2, 39.56], [-8.34, 0.89, 39.01], [-11.22, 3.61, 39.01], [-0.7, 2.0, 38.45], [-9.55, 2.72, 38.42], [-0.0, 4.38, 37.21], [-8.68, 0.12, 36.92], [-10.66, 1.77, 35.7], [-7.99, 2.5, 35.68], [-0.35, 3.61, 35.12], [-8.99, 0.89, 35.12], [-10.0, 4.71, 34.57], [-1.56, 0.01, 34.54], [-9.3, 1.66, 33.32], [-0.69, 2.84, 33.03], [-8.44, 4.49, 31.82], [-11.53, 5.22, 31.79], [-9.65, 0.89, 31.24], [-1.0, 3.61, 31.24], [-7.78, 2.01, 30.66], [-10.87, 2.72, 30.61], [-1.27, 4.34, 29.41], [-9.77, 0.28, 29.05], [-0.36, 1.71, 27.82], [-9.24, 2.5, 27.38], [-1.55, 3.54, 27.33], [-10.24, 0.81, 27.23], [-11.12, 4.5, 27.01], [-8.52, 0.05, 26.61], [-10.95, 1.11, 25.37]], "relaxed_positions_A": [[-5.77, 2.34, 7.13], [-7.69, 1.2, 6.53], [-7.69, 0.0, 8.58], [-5.77, 4.08, 8.66], [-5.76, 2.7, 10.59], [-7.69, 1.34, 10.55], [-7.69, 0.0, 12.49], [-5.76, 4.08, 12.49], [-5.76, 2.72, 14.41], [-7.69, 1.36, 14.41], [-7.69, 0.0, 16.33], [-5.76, 4.08, 16.33], [-5.76, 2.72, 18.25], [-7.69, 1.36, 18.25], [-7.69, 5.41, 20.14], [-5.75, 4.06, 20.19], [-5.76, 2.71, 22.13], [-7.7, 1.38, 22.03], [-7.71, 5.08, 23.53], [-5.83, 3.92, 24.15], [-1.93, 2.34, 7.13], [-3.85, 1.2, 6.53], [-3.84, 0.0, 8.58], [-1.92, 4.08, 8.66], [-1.92, 2.7, 10.59], [-3.84, 1.34, 10.55], [-3.84, 0.0, 12.49], [-1.92, 4.08, 12.49], [-1.92, 2.72, 14.41], [-3.84, 1.36, 14.41], [-3.84, 0.0, 16.33], [-1.92, 4.08, 16.33], [-1.92, 2.72, 18.25], [-3.84, 1.36, 18.25], [-3.83, 5.43, 20.17], [-1.92, 4.05, 20.22], [-1.92, 2.74, 22.24], [-3.84, 1.36, 22.1], [-3.89, 5.2, 23.81], [-1.91, 4.02, 24.25], [-9.61, 2.34, 7.13], [-0.01, 1.2, 6.53], [-0.0, 0.0, 8.58], [-9.61, 4.08, 8.66], [-9.61, 2.7, 10.59], [-0.0, 1.34, 10.55], [0.0, 0.0, 12.49], [-9.61, 4.08, 12.49], [-9.61, 2.72, 14.41], [0.0, 1.36, 14.41], [0.0, 0.0, 16.33], [-9.61, 4.08, 16.33], [-9.61, 2.72, 18.25], [0.0, 1.36, 18.25], [-0.02, 5.43, 20.17], [-9.62, 4.07, 20.18], [-9.63, 2.72, 22.12], [-0.01, 1.36, 22.1], [-11.44, 5.21, 23.81], [-9.56, 3.88, 24.15], [-7.57, 5.45, 44.62], [-3.71, 1.84, 43.44], [-6.76, 2.49, 43.42], [-4.96, 3.6, 42.81], [-2.04, 0.88, 42.92], [-3.14, 4.76, 42.33], [-6.13, 5.43, 42.3], [-2.28, 1.61, 41.09], [-5.21, 2.86, 40.75], [-7.16, 4.51, 39.53], [-4.47, 5.23, 39.51], [-2.6, 0.91, 38.96], [-5.48, 3.63, 38.96], [-6.49, 2.02, 38.41], [-3.81, 2.75, 38.38], [-5.79, 4.4, 37.16], [-2.94, 0.15, 36.87], [-4.92, 1.8, 35.66], [-2.25, 2.53, 35.63], [-6.14, 3.63, 35.07], [-3.25, 0.92, 35.07], [-4.26, 4.74, 34.52], [-7.35, 0.03, 34.49], [-3.57, 1.69, 33.28], [-6.48, 2.87, 32.99], [-2.7, 4.52, 31.77], [-5.79, 5.24, 31.74], [-3.91, 0.91, 31.19], [-6.79, 3.63, 31.19], [-2.04, 2.02, 30.66], [-5.1, 2.78, 30.64], [-7.09, 4.23, 29.32], [-4.39, 0.35, 29.15], [-6.12, 1.78, 27.36], [-3.48, 2.57, 27.7], [-7.31, 3.66, 27.08], [-4.37, 0.88, 27.27], [-5.31, 4.63, 26.99], [-2.59, 0.06, 27.12], [-4.2, 1.15, 25.32], [-1.8, 5.45, 44.62], [-9.47, 1.84, 43.44], [-1.0, 2.49, 43.42], [-10.72, 3.6, 42.81], [-7.8, 0.88, 42.92], [-8.9, 4.76, 42.33], [-0.36, 5.43, 42.3], [-8.05, 1.61, 41.09], [-10.97, 2.86, 40.75], [-1.4, 4.51, 39.53], [-10.23, 5.23, 39.51], [-8.37, 0.91, 38.96], [-11.25, 3.63, 38.96], [-0.72, 2.02, 38.41], [-9.58, 2.75, 38.38], [-0.03, 4.4, 37.16], [-8.71, 0.15, 36.87], [-10.69, 1.8, 35.66], [-8.02, 2.53, 35.63], [-0.38, 3.63, 35.07], [-9.02, 0.92, 35.07], [-10.02, 4.74, 34.52], [-1.58, 0.03, 34.49], [-9.33, 1.69, 33.28], [-0.72, 2.87, 32.99], [-8.46, 4.52, 31.77], [-11.55, 5.24, 31.74], [-9.68, 0.91, 31.19], [-1.03, 3.63, 31.19], [-7.79, 2.0, 30.7], [-10.87, 2.76, 30.63], [-1.3, 4.32, 29.37], [-9.78, 0.31, 29.05], [-0.32, 1.76, 27.86], [-9.2, 2.52, 27.43], [-1.53, 3.54, 27.23], [-10.23, 0.85, 27.21], [-11.11, 4.54, 27.03], [-8.49, 0.09, 26.62], [-10.96, 1.16, 25.38]], "largest_force_eV_per_A": 0.077}, "notes_on_the_results": {"warnings": ["CaSnF₆'s bare levels, and so the dipole, are those of its partly filled plane, and may be far from a real surface's. So may the line-up, where the crystals hardly bond."]}, "run_times": ["structure search with the learned potential PET-MAD and D3 (140 atoms): 268 s on 16 vCPUs (AMD EPYC).", "r²SCAN+rVV10 potentials and edges of a bulk crystal in our DFT code, 2 runs (2 to 8 atoms): 3 to 6 s each on 16 vCPUs (AMD EPYC).", "HSE06 band edges of a bulk crystal in our DFT code, 2 runs (2 to 8 atoms): 7 to 8 s each on 16 vCPUs (AMD EPYC, Intel Xeon).", "r²SCAN+rVV10 relaxation of a slab in our DFT code, 3 runs (60 to 140 atoms): 39 to 585 s each on 16 vCPUs (AMD EPYC).", "r²SCAN+rVV10 single point of a slab in our DFT code, 3 runs (60 to 140 atoms): 21 to 89 s each on 16 vCPUs (AMD EPYC)."]}